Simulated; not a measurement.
{"formula": "KNa2AlO3", "space_group": "Pnma", "property": "band gap", "method": {"name": "HSE06, without phonons or spin–orbit coupling, but for the values that name the coupling", "program": "dft", "known_error": "In our tests on crystals other than halides to which it gave 4 to 6 eV, HSE06 missed 14 measured band gaps by 0.4 eV on average, nearly always too narrow, and 28 edges of absorption by as much, either way."}, "notes": ["Coordinates of k are in the reciprocal axes of the conventional cell."], "values": {"band_gap_eV": 4.83, "gap_type": "indirect", "valence_top_at": "zone-boundary point k = (0.5, 0, 0.5)", "conduction_bottom_at": "Γ", "least_direct_gap_eV": 4.87, "least_direct_gap_at": "Γ", "band_gap_with_spin_orbit_eV": 4.83}, "structure": {"cell": {"a": 6.453, "b": 5.893, "c": 10.172}, "sites": [["K", "4c", 0.1504, 0.25, 0.4813], ["Na", "8d", 0.0062, 0.0051, 0.7667], ["Al", "4c", 0.1581, 0.25, 0.005], ["O", "4a", 0, 0, 0], ["O", "4c", 0.2854, 0.25, 0.157], ["O", "4c", 0.3092, 0.25, 0.8617]], "relaxed_in": "r²SCAN", "starting_structure": "a guess, made by putting other elements into another crystal's structure, and relaxing or resizing it with learned potentials"}, "ground_state": {"method": "r²SCAN", "program": "dft", "energy_above_hull_meV_per_atom": 0, "band_gap_eV": 3.9, "magnetic_order": "none"}, "notes_on_the_results": {"notes": ["Spin–orbit coupling doesn't change the gap in r²SCAN on this structure, and so is taken not to change HSE06's."]}, "run_times": {"this_property": ["HSE06 single point with band energies (28 atoms, 18 k-points, bands at 7 k-points): 15 s on 16 vCPUs (AMD EPYC).", "r²SCAN+SOC single point with band energies (28 atoms, 24 k-points, with a search for the band edges over many further k-points): 25 s on 16 vCPUs (Intel Xeon).", "Together these used 11 vCPU-minutes.", "Of these, the runs added for a study of the band edges with spin–orbit coupling (methods run: r²SCAN+SOC) used 6.7 vCPU-minutes.", "A calculation may also rest on runs that weren't added for it."]}}